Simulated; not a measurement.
{"material": "I4/mmm Sr₃Ti₂O₇(001) on Fm-3m MgO(100)", "family": "junctions of semiconductors and insulators", "design": {"substrate": "MgO", "film": "Sr3Ti2O7", "fit": 1}, "method": "One abrupt interface between two stoichiometric slabs in vacuum, at 0 K, with the film strained to the substrate. Indices are on the axes of each space group's standard setting. Each crystal was relaxed beforehand in r²SCAN+rVV10 in VASP. The learned potential PET-MAD ranked its faces and endings, and with D3 chose the arrangement, and but for magnetic metals and some other magnets set the film's thinning and inner displacements and each slab's far face, which DFT holds as they are. r²SCAN+rVV10 in our DFT code (PAW, 480 eV, dipole correction) relaxed up to 6 Å on each side of the interface, and the same atoms of each slab alone, for up to three pairs of endings. The values are those of the pair with the highest work of separation less the cost of its two cuts, which is the potential's less what the bare slabs gain in DFT. Band edges are those of the unstrained bulk crystals in HSE06, plus any spin–orbit shift from r²SCAN in VASP, lined up by the atoms' potentials in each slab's middle, and followed to the interface along any field there.", "check_against_measurements": {"summary": "The valence offsets were compared with published measurements on 103 pairs, whatever face was measured, and the conduction offsets on 40, many of them derived from measured gaps. They were 0.91 and 0.93 eV off (root mean square). Half of the valence offsets were within 0.38 eV, but 19 missed by over 1 eV, and the worst by 3.9 eV. Sorted afterwards, those with a face that is said to be made neutral by a partly filled plane, or with a warning of a field, did no better than predicting no change, and those with a gap of over 6 eV were about 1.2 eV off. The work and the dipole are unchecked. About a fifth of the library was added after this comparison: most of its magnets, ordered alloys and semimetals, every crystal of over 24 atoms, and those with Pr, Nd or a noble gas.", "properties": {"valence offset": {"bar": "missed, with a mean error in a change of 0.92 eV, against a bar of 0.35 and 1.76 for predicting no change", "least_change_taken_as_resolved": "0.95 eV"}, "conduction offset": {"bar": "missed, with a mean error in a change of 0.70 eV, against a bar of 0.35 and 1.42 for predicting no change", "least_change_taken_as_resolved": "0.95 eV"}}}, "known_limit": "Our DFT code often warns that a k-mesh, which is shifted off Γ, lacks the crystal's symmetry. For 107 bulk crystals with that warning, the HSE06 gaps were within 0.1 eV of VASP's. Its effect on the slabs is untested.", "warnings": ["Nothing tests how far the two crystals would react in time, or whether this interface could be grown. Other faces, endings or oxygen contents can give very different values."], "substrate": {"formula": "MgO", "space_group": "Fm-3m", "lattice_lengths_A": [4.185, 4.185, 4.185], "face": "(100)", "cells_in_the_ending": 1, "outer_planes_before_relaxing": "MgO, MgO at 2.1 Å", "on_the_relaxed_bare_face": "each element's outermost atom lies at a depth of 0.0 Å for O and 0.0 Å for Mg", "hse06_gap_eV": 6.69, "r2scan_rvv10_gap_without_spin_orbit_coupling_eV": 5.78, "spin_orbit_coupling_included": false, "bare_ionisation_energy_eV": 6.3, "bare_electron_affinity_eV": -0.39}, "film": {"formula": "Sr3Ti2O7", "space_group": "I4/mmm", "lattice_lengths_A": [3.896, 3.896, 20.329], "face": "(001)", "cells_in_the_ending": 1, "outer_planes_before_relaxing": "SrO, TiO₂ at 2.0 Å", "on_the_relaxed_bare_face": "each element's outermost atom lies at a depth of 0.0 Å for O, 0.1 Å for Sr and 2.0 Å for Ti", "note": "The lattice lengths are the unstrained crystal's, and the bare levels the strained film's.", "hse06_gap_eV": 3.45, "r2scan_rvv10_gap_without_spin_orbit_coupling_eV": 2.35, "spin_orbit_coupling_included": true, "bare_ionisation_energy_eV": 4.45, "bare_electron_affinity_eV": 1.0}, "fit": "5 cells of Sr₃Ti₂O₇(001) on 8 of MgO(100), with [120] along [001], in 70.0 Å² and 264 atoms; the film is strained by −3.9% and −3.9% in the plane and +3.0% along its normal", "values": {"valence_offset_eV": 0.86, "conduction_offset_eV": -2.38, "work_of_separation_J_per_m2": 0.57, "shortest_distance_across_A": 2.19, "interface_dipole_eV": -0.99, "alignment": "straddling (type I), with the lower conduction edge in Sr₃Ti₂O₇ and the higher valence edge in Sr₃Ti₂O₇"}, "standard_errors": {}, "definitions": {"valence_offset_eV": "The film's valence edge less the substrate's.", "conduction_offset_eV": "The film's conduction edge less the substrate's.", "work_of_separation_J_per_m2": "The energy to part the interface into two relaxed slabs, with the film still strained.", "shortest_distance_across_A": "The shortest distance between an atom of the substrate and one of the film.", "interface_dipole_eV": "How far joining raises the film's levels against the substrate's, from where a common vacuum level puts them."}, "search": ["the learned potential PET-MAD, with D3's dispersion, relaxed 32 placings, and has a work of separation of 0.70 J/m² for this one", "MgO ends, before relaxing and in one cell of its face, in MgO, MgO at 2.1 Å", "Sr₃Ti₂O₇ ends, before relaxing and in one cell of its face, in SrO, TiO₂ at 2.0 Å"], "other_endings": [], "bonding": "shortest distance across 2.19 Å (O–Mg, the film's atom first); contacts within 1.17 times their covalent radii and 0.7 Å of both atoms' shortest: O–Mg 2.9 per nm² at 2.19–2.22 Å, Sr–O 4.3 per nm² at 2.69–3.05 Å, Sr–Mg 11.4 per nm² at 3.11–3.71 Å", "structure": {"cell_A": [[5.918, 5.918, 0.0], [-5.918, 5.918, 0.0], [0.0, 0.0, 51.2]], "symbols": "Mg O Mg O Mg O Mg O Mg O Mg O Mg O Mg O Mg O Mg O Mg O Mg O Mg O Mg O Mg O Mg O Mg O Mg O Mg O Mg O Mg O Mg O Mg O Mg O Mg O Mg O Mg O Mg O Mg O Mg O Mg O Mg O Mg O Mg O Mg O Mg O Mg O Mg O Mg O Mg O Mg O Mg O Mg O Mg O Mg O Mg O Mg O Mg O Mg O Mg O Mg O Mg O Mg O Mg O Mg O Mg O Mg O Mg O Mg O Mg O Mg O Mg O Mg O Mg O Mg O Mg O Mg O Mg O Mg O Mg O Mg O Mg O O Sr Ti O O Sr O O O Ti Sr O O Sr Ti O O Sr O O O Ti Sr O O Sr Ti O O Sr O O O Ti Sr O O Sr Ti O O Sr O O O Ti Sr O O Sr Ti O O Sr O O O Ti Sr O O Sr Ti O O Sr O O O Ti Sr O O Sr Ti O O Sr O O O Ti Sr O O Sr Ti O O Sr O O O Ti Sr O O Sr Ti O O Sr O O O Ti Sr O O Sr Ti O O Sr O O O Ti Sr O", "substrate_atoms": 144, "positions_from_the_learned_potential_A": [[2.96, 8.88, 6.65], [-1.48, 4.44, 6.64], [-1.48, 4.44, 8.74], [2.96, 8.88, 8.76], [-0.0, 5.92, 10.83], [-1.48, 4.44, 10.85], [-1.48, 4.44, 12.93], [-2.96, 5.92, 12.93], [-2.96, 2.96, 15.03], [-1.48, 4.44, 15.03], [-1.48, 4.44, 17.12], [-0.0, 2.96, 17.12], [-2.96, 2.97, 19.22], [-1.48, 4.43, 19.2], [-1.51, 4.43, 21.32], [2.94, 8.89, 21.31], [2.89, 8.82, 23.37], [-1.42, 4.38, 23.44], [-2.96, 5.92, 6.65], [-1.48, 7.4, 6.64], [-1.48, 7.4, 8.74], [-2.96, 5.92, 8.76], [-0.0, 8.88, 10.83], [-1.48, 7.4, 10.85], [-1.48, 7.4, 12.93], [2.96, 2.96, 12.93], [-2.96, 5.92, 15.03], [-1.48, 7.4, 15.03], [-1.48, 7.4, 17.12], [-0.0, 5.92, 17.12], [-2.97, 5.91, 19.23], [-1.48, 7.4, 19.2], [-1.51, 7.36, 21.33], [-2.97, 5.9, 21.32], [-2.87, 5.8, 23.85], [-1.43, 7.34, 23.47], [5.92, 5.92, 6.65], [1.48, 1.48, 6.64], [1.48, 1.48, 8.74], [5.92, 5.92, 8.76], [2.96, 2.96, 10.83], [1.48, 1.48, 10.85], [1.48, 1.48, 12.93], [0.0, 2.96, 12.93], [0.0, 0.0, 15.03], [1.48, 1.48, 15.03], [1.48, 1.48, 17.12], [-2.96, 5.92, 17.12], [-5.9, 5.92, 19.23], [-4.43, 7.4, 19.21], [-4.42, 7.35, 21.39], [0.01, 0.02, 21.31], [-0.08, 0.13, 23.85], [1.53, 1.55, 23.6], [-0.0, 2.96, 6.65], [1.48, 4.44, 6.64], [1.48, 4.44, 8.74], [-0.0, 2.96, 8.76], [2.96, 5.92, 10.83], [1.48, 4.44, 10.85], [1.48, 4.44, 12.93], [0.0, 5.92, 12.93], [-0.0, 2.96, 15.03], [1.48, 4.44, 15.03], [1.48, 4.44, 17.12], [2.96, 2.96, 17.12], [0.01, 2.95, 19.22], [1.49, 4.43, 19.19], [1.5, 4.42, 21.25], [0.02, 2.95, 21.3], [0.07, 3.01, 23.36], [1.53, 4.47, 23.29], [-0.0, 5.92, 6.65], [1.48, 7.4, 6.64], [1.48, 7.4, 8.74], [-0.0, 5.92, 8.76], [2.96, 8.88, 10.83], [1.48, 7.4, 10.85], [1.48, 7.4, 12.93], [0.0, 8.88, 12.93], [-0.0, 5.92, 15.03], [1.48, 7.4, 15.03], [1.48, 7.4, 17.12], [2.96, 5.92, 17.12], [-0.01, 5.91, 19.2], [1.47, 7.4, 19.19], [1.46, 7.42, 21.25], [-0.01, 5.9, 21.24], [0.04, 5.87, 23.23], [1.44, 7.36, 23.3], [-0.0, 8.88, 6.65], [1.48, 10.36, 6.64], [1.48, 10.36, 8.74], [-0.0, 8.88, 8.76], [-2.96, 5.92, 10.83], [1.48, 10.36, 10.85], [-4.44, 4.44, 12.93], [-5.92, 5.92, 12.93], [-0.0, 8.88, 15.03], [-4.44, 4.44, 15.03], [-4.44, 4.44, 17.12], [-2.96, 2.96, 17.12], [-0.0, 8.89, 19.22], [1.48, 10.36, 19.21], [-4.45, 4.49, 21.4], [-0.01, 8.9, 21.31], [-0.04, 8.86, 23.38], [1.44, 10.3, 23.61], [2.96, 2.96, 6.65], [4.44, 4.44, 6.64], [4.44, 4.44, 8.74], [2.96, 2.96, 8.76], [5.92, 5.92, 10.83], [4.44, 4.44, 10.85], [4.44, 4.44, 12.93], [2.96, 5.92, 12.93], [2.96, 2.96, 15.03], [4.44, 4.44, 15.03], [4.44, 4.44, 17.12], [-0.0, 8.88, 17.12], [-2.95, 8.86, 19.22], [-1.47, 10.36, 19.2], [-1.44, 10.39, 21.32], [-2.94, 8.86, 21.31], [-2.91, 8.9, 23.38], [4.4, 4.5, 23.45], [2.96, 5.92, 6.65], [4.44, 7.4, 6.64], [4.44, 7.4, 8.74], [2.96, 5.92, 8.76], [-0.0, 2.96, 10.83], [4.44, 7.4, 10.85], [-1.48, 1.48, 12.93], [2.96, 8.88, 12.93], [2.96, 5.92, 15.03], [-1.48, 1.48, 15.03], [4.44, 7.4, 17.12], [5.92, 5.92, 17.12], [2.97, 5.92, 19.2], [-1.48, 1.49, 19.2], [-1.44, 1.49, 21.32], [2.98, 5.93, 21.23], [2.93, 5.95, 23.22], [-1.53, 1.53, 23.43], [-1.48, 3.0, 44.56], [-2.67, 5.37, 44.42], [-3.85, 7.74, 42.6], [-3.26, 3.59, 42.56], [-0.89, 4.78, 42.56], [-2.67, 5.37, 40.54], [-3.85, 7.74, 40.55], [-2.08, 7.14, 38.56], [-4.44, 5.96, 38.55], [-3.85, 7.74, 38.53], [-2.67, 5.37, 36.67], [-3.85, 7.74, 36.52], [-2.67, 5.37, 34.15], [-3.85, 7.74, 34.0], [-2.67, 5.37, 32.13], [-0.89, 4.78, 32.11], [-3.26, 3.6, 32.11], [-3.84, 7.79, 30.14], [-2.67, 5.37, 30.09], [-4.44, 5.96, 28.08], [-2.07, 7.14, 28.12], [-2.67, 5.39, 28.18], [-3.93, 7.71, 26.26], [-2.7, 5.48, 25.94], [-3.85, 7.74, 44.56], [0.88, 4.19, 44.42], [-0.3, 6.55, 42.6], [0.29, 2.41, 42.56], [2.66, 3.59, 42.56], [0.88, 4.19, 40.54], [-0.3, 6.55, 40.55], [1.48, 5.96, 38.56], [-0.89, 4.78, 38.55], [-0.3, 6.55, 38.53], [0.88, 4.19, 36.67], [-0.3, 6.55, 36.52], [0.88, 4.19, 34.15], [-0.3, 6.56, 34.0], [0.88, 4.19, 32.13], [2.66, 3.59, 32.11], [0.29, 2.41, 32.11], [-0.27, 6.57, 30.12], [0.86, 4.18, 30.11], [-0.9, 4.8, 28.06], [1.48, 5.96, 28.09], [0.88, 4.19, 28.03], [-0.37, 6.6, 26.25], [0.84, 4.16, 26.12], [3.25, 5.37, 44.56], [2.07, 7.74, 44.42], [0.88, 10.11, 42.6], [1.47, 5.96, 42.56], [3.84, 7.14, 42.56], [2.07, 7.74, 40.54], [0.88, 10.1, 40.55], [-3.26, 3.59, 38.56], [0.29, 8.33, 38.55], [0.88, 10.1, 38.53], [2.07, 7.74, 36.67], [0.88, 10.1, 36.52], [2.07, 7.74, 34.15], [0.88, 10.11, 34.0], [2.07, 7.74, 32.13], [3.84, 7.14, 32.11], [1.48, 5.96, 32.11], [0.87, 10.06, 30.13], [2.09, 7.74, 30.11], [0.3, 8.33, 28.12], [-3.23, 3.61, 28.08], [2.07, 7.73, 28.03], [0.96, 10.13, 26.27], [2.11, 7.78, 26.12], [0.88, 10.1, 44.56], [-0.3, 0.64, 44.42], [-1.48, 3.0, 42.6], [-0.89, 10.69, 42.56], [-4.44, 5.96, 42.56], [-0.3, 0.64, 40.54], [-1.48, 3.0, 40.55], [0.29, 2.41, 38.56], [3.84, 7.15, 38.55], [-1.48, 3.0, 38.53], [-0.3, 0.64, 36.67], [-1.48, 3.0, 36.52], [-0.3, 0.64, 34.15], [-1.48, 3.0, 34.0], [-0.3, 0.64, 32.13], [-4.44, 5.96, 32.11], [-0.89, 10.7, 32.11], [-1.49, 3.0, 30.13], [-0.29, 0.64, 30.09], [3.86, 7.12, 28.05], [0.26, 2.4, 28.06], [-0.3, 0.62, 28.16], [-1.49, 3.03, 26.24], [-0.26, 0.49, 25.94], [-0.3, 6.55, 44.56], [-1.48, 8.92, 44.42], [3.25, 5.37, 42.6], [-2.08, 7.14, 42.56], [0.29, 8.33, 42.56], [-1.48, 8.92, 40.54], [3.25, 5.37, 40.55], [-0.89, 10.7, 38.56], [2.66, 3.6, 38.55], [3.25, 5.37, 38.53], [-1.48, 8.92, 36.67], [3.25, 5.37, 36.52], [-1.48, 8.92, 34.15], [3.25, 5.37, 34.0], [-1.48, 8.92, 32.13], [0.29, 8.33, 32.11], [-2.08, 7.15, 32.11], [3.22, 5.36, 30.12], [-1.48, 8.92, 30.13], [2.65, 3.59, 28.13], [-0.89, 10.7, 28.12], [-1.49, 8.92, 28.06], [3.31, 5.33, 26.25], [-1.49, 8.92, 26.14]], "relaxed_positions_A": [[2.96, 8.88, 6.65], [-1.48, 4.44, 6.64], [-1.48, 4.44, 8.74], [2.96, 8.88, 8.76], [-0.0, 5.92, 10.83], [-1.48, 4.44, 10.85], [-1.48, 4.44, 12.93], [-2.96, 5.92, 12.93], [-2.96, 2.96, 15.03], [-1.48, 4.44, 15.03], [-1.48, 4.44, 17.12], [0.0, 2.96, 17.12], [-2.96, 2.97, 19.22], [-1.48, 4.43, 19.22], [-1.51, 4.43, 21.33], [2.94, 8.89, 21.32], [2.89, 8.82, 23.38], [-1.43, 4.38, 23.48], [-2.96, 5.92, 6.65], [-1.48, 7.4, 6.64], [-1.48, 7.4, 8.74], [-2.96, 5.92, 8.76], [-0.0, 8.88, 10.83], [-1.48, 7.4, 10.85], [-1.48, 7.4, 12.93], [2.96, 2.96, 12.93], [-2.96, 5.92, 15.03], [-1.48, 7.4, 15.03], [-1.48, 7.4, 17.12], [0.0, 5.92, 17.12], [-2.97, 5.91, 19.23], [-1.48, 7.4, 19.22], [-1.51, 7.36, 21.33], [-2.97, 5.9, 21.35], [-2.88, 5.81, 23.83], [-1.43, 7.34, 23.49], [5.92, 5.92, 6.65], [1.48, 1.48, 6.64], [1.48, 1.48, 8.74], [5.92, 5.92, 8.76], [2.96, 2.96, 10.83], [1.48, 1.48, 10.85], [1.48, 1.48, 12.93], [0.0, 2.96, 12.93], [0.0, 0.0, 15.03], [1.48, 1.48, 15.03], [1.48, 1.48, 17.12], [-2.96, 5.92, 17.12], [-5.91, 5.92, 19.23], [-4.43, 7.4, 19.23], [-4.42, 7.35, 21.39], [0.01, 0.02, 21.35], [-0.08, 0.12, 23.81], [1.53, 1.54, 23.63], [-0.0, 2.96, 6.65], [1.48, 4.44, 6.64], [1.48, 4.44, 8.74], [-0.0, 2.96, 8.76], [2.96, 5.92, 10.83], [1.48, 4.44, 10.85], [1.48, 4.44, 12.93], [0.0, 5.92, 12.93], [0.0, 2.96, 15.03], [1.48, 4.44, 15.03], [1.48, 4.44, 17.12], [2.96, 2.96, 17.12], [0.0, 2.95, 19.22], [1.49, 4.43, 19.21], [1.5, 4.42, 21.26], [0.02, 2.95, 21.32], [0.07, 3.01, 23.37], [1.53, 4.47, 23.31], [-0.0, 5.92, 6.65], [1.48, 7.4, 6.64], [1.48, 7.4, 8.74], [-0.0, 5.92, 8.76], [2.96, 8.88, 10.83], [1.48, 7.4, 10.85], [1.48, 7.4, 12.93], [0.0, 8.88, 12.93], [0.0, 5.92, 15.03], [1.48, 7.4, 15.03], [1.48, 7.4, 17.12], [2.96, 5.92, 17.12], [-0.01, 5.91, 19.2], [1.47, 7.4, 19.21], [1.46, 7.42, 21.26], [-0.02, 5.9, 21.26], [0.04, 5.87, 23.25], [1.43, 7.36, 23.32], [-0.0, 8.88, 6.65], [1.48, 10.36, 6.64], [1.48, 10.36, 8.74], [-0.0, 8.88, 8.76], [-2.96, 5.92, 10.83], [1.48, 10.36, 10.85], [-4.44, 4.44, 12.93], [-5.92, 5.92, 12.93], [0.0, 8.88, 15.03], [-4.44, 4.44, 15.03], [-4.44, 4.44, 17.12], [-2.96, 2.96, 17.12], [-0.01, 8.89, 19.22], [1.47, 10.36, 19.23], [-4.45, 4.49, 21.39], [-0.02, 8.89, 21.33], [-0.05, 8.86, 23.39], [1.43, 10.3, 23.63], [2.96, 2.96, 6.65], [4.44, 4.44, 6.64], [4.44, 4.44, 8.74], [2.96, 2.96, 8.76], [5.92, 5.92, 10.83], [4.44, 4.44, 10.85], [4.44, 4.44, 12.93], [2.96, 5.92, 12.93], [2.96, 2.96, 15.03], [4.44, 4.44, 15.03], [4.44, 4.44, 17.12], [0.0, 8.88, 17.12], [-2.95, 8.87, 19.22], [-1.48, 10.36, 19.22], [-1.45, 10.39, 21.33], [-2.94, 8.86, 21.33], [-2.91, 8.9, 23.38], [4.4, 4.5, 23.48], [2.96, 5.92, 6.65], [4.44, 7.4, 6.64], [4.44, 7.4, 8.74], [2.96, 5.92, 8.76], [-0.0, 2.96, 10.83], [4.44, 7.4, 10.85], [-1.48, 1.48, 12.93], [2.96, 8.88, 12.93], [2.96, 5.92, 15.03], [-1.48, 1.48, 15.03], [4.44, 7.4, 17.12], [5.92, 5.92, 17.12], [2.97, 5.92, 19.2], [-1.48, 1.49, 19.22], [-1.45, 1.49, 21.32], [2.97, 5.93, 21.25], [2.93, 5.96, 23.23], [-1.53, 1.54, 23.46], [-1.48, 3.0, 44.59], [-2.67, 5.37, 44.44], [-3.85, 7.73, 42.62], [-3.26, 3.59, 42.59], [-0.89, 4.77, 42.59], [-2.67, 5.37, 40.57], [-3.85, 7.73, 40.57], [-2.08, 7.14, 38.58], [-4.44, 5.96, 38.58], [-3.85, 7.73, 38.56], [-2.67, 5.37, 36.69], [-3.85, 7.73, 36.54], [-2.67, 5.37, 34.18], [-3.85, 7.73, 34.03], [-2.67, 5.37, 32.16], [-0.89, 4.77, 32.14], [-3.26, 3.59, 32.14], [-3.84, 7.77, 30.15], [-2.67, 5.36, 30.12], [-4.44, 5.96, 28.12], [-2.07, 7.14, 28.16], [-2.67, 5.38, 28.17], [-3.92, 7.7, 26.27], [-2.7, 5.48, 25.99], [-3.85, 7.73, 44.59], [0.88, 4.19, 44.44], [-0.3, 6.55, 42.62], [0.29, 2.4, 42.59], [2.66, 3.59, 42.59], [0.88, 4.18, 40.57], [-0.3, 6.55, 40.57], [1.48, 5.96, 38.58], [-0.89, 4.78, 38.58], [-0.3, 6.55, 38.56], [0.88, 4.18, 36.69], [-0.3, 6.55, 36.54], [0.88, 4.18, 34.18], [-0.3, 6.55, 34.03], [0.88, 4.18, 32.16], [2.66, 3.59, 32.14], [0.29, 2.41, 32.14], [-0.27, 6.56, 30.14], [0.86, 4.18, 30.15], [-0.9, 4.8, 28.09], [1.48, 5.96, 28.13], [0.88, 4.19, 28.04], [-0.37, 6.6, 26.25], [0.85, 4.16, 26.15], [3.25, 5.36, 44.59], [2.07, 7.74, 44.44], [0.88, 10.1, 42.62], [1.47, 5.96, 42.59], [3.84, 7.14, 42.59], [2.07, 7.74, 40.57], [0.88, 10.1, 40.57], [-3.26, 3.59, 38.58], [0.29, 8.33, 38.58], [0.88, 10.1, 38.56], [2.07, 7.73, 36.69], [0.88, 10.1, 36.54], [2.07, 7.73, 34.18], [0.88, 10.1, 34.03], [2.07, 7.73, 32.16], [3.84, 7.14, 32.14], [1.47, 5.96, 32.14], [0.87, 10.06, 30.15], [2.09, 7.74, 30.15], [0.3, 8.33, 28.16], [-3.23, 3.6, 28.11], [2.07, 7.73, 28.04], [0.95, 10.12, 26.28], [2.1, 7.77, 26.15], [0.88, 10.1, 44.59], [-0.3, 0.64, 44.44], [-1.49, 3.0, 42.62], [-0.89, 10.69, 42.59], [-4.44, 5.96, 42.59], [-0.3, 0.63, 40.57], [-1.48, 3.0, 40.57], [0.29, 2.41, 38.58], [3.84, 7.14, 38.58], [-1.48, 3.0, 38.56], [-0.3, 0.63, 36.69], [-1.48, 3.0, 36.54], [-0.3, 0.63, 34.18], [-1.49, 3.0, 34.03], [-0.3, 0.63, 32.16], [-4.44, 5.96, 32.14], [-0.89, 10.69, 32.14], [-1.48, 3.0, 30.14], [-0.29, 0.64, 30.12], [3.85, 7.12, 28.09], [0.26, 2.4, 28.09], [-0.3, 0.62, 28.16], [-1.49, 3.01, 26.24], [-0.26, 0.5, 25.99], [-0.3, 6.55, 44.59], [-1.48, 8.92, 44.44], [3.25, 5.37, 42.62], [-2.08, 7.14, 42.59], [0.29, 8.32, 42.59], [-1.48, 8.92, 40.57], [3.25, 5.37, 40.57], [-0.89, 10.69, 38.58], [2.66, 3.59, 38.58], [3.25, 5.37, 38.56], [-1.48, 8.92, 36.69], [3.25, 5.37, 36.54], [-1.48, 8.92, 34.18], [3.25, 5.37, 34.03], [-1.48, 8.92, 32.16], [0.29, 8.32, 32.14], [-2.08, 7.14, 32.14], [3.22, 5.36, 30.14], [-1.48, 8.92, 30.16], [2.65, 3.59, 28.16], [-0.9, 10.69, 28.16], [-1.49, 8.92, 28.08], [3.31, 5.32, 26.25], [-1.49, 8.91, 26.17]], "largest_force_eV_per_A": 0.021}, "notes_on_the_results": {"warnings": ["In the slab of Sr₃Ti₂O₇, the elements' potentials have shifted from the bulk's by amounts that differ by 0.47 eV, and their mean places its edges."]}, "run_times": ["structure search with the learned potential PET-MAD and D3 (264 atoms): 469 s on 16 vCPUs (AMD EPYC).", "r²SCAN+rVV10 potentials and edges of a bulk crystal in our DFT code, 2 runs (2 to 12 atoms): 6 to 9 s each on 16 vCPUs (AMD EPYC, Intel Xeon).", "HSE06 band edges of a bulk crystal in our DFT code, 2 runs (2 to 12 atoms): 4 to 14 s each on 16 vCPUs (AMD EPYC).", "r²SCAN+rVV10 relaxation of a slab in our DFT code, 3 runs (120 to 264 atoms): 45 to 629 s each on 16 vCPUs (AMD EPYC).", "r²SCAN+rVV10 single point of a slab in our DFT code (264 atoms): 302 s on 60 vCPUs (Intel Xeon).", "r²SCAN+rVV10 single point of a slab in our DFT code, 2 runs (120 to 144 atoms): 48 to 157 s each on 16 vCPUs (AMD EPYC)."]}